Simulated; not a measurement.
{"formula": "BaSnSb", "space_group": "P4/nmm", "property": "Bader charges", "method": {"name": "r²SCAN+rVV10, with Bader's analysis of the density", "program": "our DFT code", "known_error": "In our tests on over 100 crystals, our DFT code's and VASP's mean charges of an element differed by 0.01 e in the median, and by about 0.3 e at most, in perchlorates, where our DFT code's match a calculation with all the electrons."}, "notes": ["A Bader charge is not an oxidation state: in a salt it's usually smaller, and in an alloy it also counts how the atoms share the space.", "Our own script averages the atoms' charges, and gives any maximum of the density on a bond between two like atoms of a non-metal or metalloid to those atoms.", "Electrons between the atoms, as in an electride, count as an atom's unless the density has a maximum there.", "The values leave out spin–orbit coupling."], "structure": {"origin_choice": 2, "cell": {"a": 4.872, "c": 9.696}, "sites": [["Ba", "2c", 0.25, 0.25, 0.1906], ["Sn", "2c", 0.25, 0.25, 0.5494], ["Sb", "2c", 0.25, 0.25, 0.8316]], "relaxed_in": "r²SCAN+rVV10", "starting_structure": "a guess, made by putting other elements into a structure that a learned potential had relaxed, and scaling its cell"}, "values": {"mean_charges_e": {"Ba": 1.3, "Sn": -0.12, "Sb": -1.18}, "mean_basin_volumes_Å3": {"Ba": 29.1, "Sn": 38.3, "Sb": 47.7}}, "ground_state": {"method": "r²SCAN+rVV10", "program": "our DFT code", "energy_above_hull_meV_per_atom": 100, "magnetic_order": "none"}, "run_times": {"this_property": ["Our DFT code, r²SCAN+rVV10 single point with Bader charges (6 atoms, 384 k-points): 15 s on 4 vCPUs (AMD EPYC)."]}}